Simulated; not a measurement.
{"formula": "Mg4P6ON12", "space_group": "I-43m", "property": "surface energy and band edges", "of": {"face": "(1 0 0)", "terminations": ["Mg2N4, with 2 N at 0.39 Å beneath it as cut", "2 P, with Mg2N4 at 0.87 Å beneath it as cut"]}, "method": {"name": "r²SCAN on a slab", "program": "dft"}, "notes": ["The cut breaks 6.1 Mg–N (2.08 Å) and 6.1 P–N (1.63 Å) bonds per nm², for the two new faces together.", "The slab's two sides differ, so its energy and stress are their means, and any pair of numbers is in the order of the terminations.", "The slab is bare and stoichiometric. A learned potential (PET-OMat) chose its cut.", "The remaining notes are on the crystal's structure and ground state.", "The gap in r²SCAN is typically 20 to 30% too narrow, by our tests."], "caution": "Some of these results are doubtful; see the notes after them.", "values": {"mean_surface_energy_J_per_m2": null, "ionisation_energy_eV": null, "electron_affinity_eV": null}, "structure": {"cell": {"a": 8.091}, "sites": [["Mg", "8c", 0.1487, 0.1487, 0.1487], ["P", "12d", 0.25, 0.5, 0], ["O", "2a", 0, 0, 0], ["N", "24g", 0.139, 0.139, 0.4056]], "relaxed_in": "r²SCAN", "starting_structure": "a guess, made by putting other elements into another crystal's structure, and relaxing or resizing it with learned potentials", "slab": {"atoms": 115, "thickness_A": 20.2, "surface_cell": {"a": 8.09, "b": 8.09, "gamma": 90.0}}}, "ground_state": {"method": "r²SCAN", "program": "dft", "energy_above_hull_meV_per_atom": 0, "magnetic_order": "none"}, "notes_on_the_results": {"notes": ["As cut, the slab has an electric field inside, from a polar cut or from charge that passes between its sides, and it wasn't relaxed. Another termination of this face needn't have one. Such a field tilts a slab's levels, and makes its energy depend on its thickness. So its figures are unreliable, and none is given as a value."], "on_the_method": {"known_error": "None applies, since it gives no value."}}, "run_times": {"this_property": ["The learned potential PET-OMat, first guess at the structure, which DFT may not use (23 atoms): 12 s on 4 vCPUs (AMD EPYC).", "The learned potential PET-OMat, screening and relaxations of candidate slabs, 4 runs: from 3.2 min (at most 128 atoms, 1 face) to 4.3 min (at most 128 atoms, 6 faces) on 16 vCPUs, summing to 14 min.", "r²SCAN single point, 19 runs: from 14 s (92 atoms, 2 k-points, cell with vacuum) to 5.7 min (92 atoms, 40 k-points, cell with vacuum) on 16 vCPUs, summing to 38 min.", "r²SCAN single point, 6 runs: from 14 s (23 atoms, 54 k-points) to 67 s (46 atoms, 30 k-points) on 4 vCPUs (Intel Xeon), summing to 4.0 min.", "r²SCAN relaxation in a fixed cell, 7 runs (cell with vacuum): from 19 s (69 atoms, 4 k-points, 6 steps) to 13 min (138 atoms, 24 k-points, 9 steps) on 16 vCPUs (Intel Xeon), summing to 25 min.", "r²SCAN single point with band energies, 2 runs (cell with vacuum): 2.9 min (115 atoms, 16 k-points, bands at 16 k-points) and 5.1 min (138 atoms, 6 k-points, bands at 17 k-points) on 16 vCPUs (Intel Xeon).", "r²SCAN single point with band energies (23 atoms, 3×3×3 k-mesh, bands at 1 k-point): 10 s on 4 vCPUs (Intel Xeon).", "HSE06 single point with band energies (23 atoms, 3×3×3 k-mesh, bands at 5 k-points): 32 s on 16 vCPUs (AMD EPYC).", "HSE06 single point, 3 runs (cell with vacuum): from 66 s (69 atoms, 4 k-points) to 3.7 min (92 atoms, 6 k-points) on 16 vCPUs (Intel Xeon), summing to 6.6 min.", "Together these used 25 vCPU-hours.", "These runs were for 6 cuts of its faces together."]}}